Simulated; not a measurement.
{"property": "energy of slip along a plane", "host": "BN", "host_structure": "zinc-blende", "slip": "slip by 1/2[1 -1 0] on (1 1 1), in the shuffle set", "condition": "2×10²⁰ free holes per cm³", "series": ["The slip by 1/2[1 -1 0] on (1 1 1), in the shuffle set in zinc-blende BN, by free carriers"], "definition": "It's the generalised stacking-fault energy: the excess over the perfect crystal, for each unit of area, as the crystal above a plane slips on that below. Its highest value is the unstable fault energy, and isn't a dislocation's Peierls barrier. On the straight path the atoms and the cell relax only along the normal. Its second half mirrors its first. On the free path they also relax sideways, at right angles to the vector. No atom relaxes along the vector, and the plane keeps its smallest cell, so a lower route may exist. The carriers have a uniform background of opposite charge in place of dopants, in the neutral crystal's lattice. The smearing weakens their binding, and a deep level can draw only on the carriers of this short cell.", "method": "r²SCAN, with plane waves and PAW, in a leaning periodic cell of 22 atoms with no vacuum, and one slip plane in its 23 Å. The learned potential PET-MAD mapped 99 shifts, up to 0.9 Å to either side of the straight path, in the unstrained neutral crystal. Its lowest route gave the free path's starts. The plane waves faded out smoothly about a cutoff of 510 eV, with Gaussian smearing of 0.1 eV, and energies are taken to zero width. It was relaxed on 14×14×1 k-points, and its energy is on 32×32×2. The DFT code's search for lower electronic states ran on each final structure, and included magnetic ones. HSE06, PBEsol and LDA repeated the highest points as single points on r²SCAN's structures, at 480, 480 and 480 eV. The structures were scaled by 0.999 for PBEsol and 0.992 for LDA, which brings the pure host to that functional's own volume. HSE06 took the coarser mesh, and its energies add r²SCAN's change from that to the finer one. There is no spin–orbit coupling, and no vibration or temperature. Neighbours are listed out to 1.91 Å, or to 1.22 times the nearest one's distance if that is more.", "known_errors": "The energy of slip hasn't been checked against measurements. Cells half as long again moved six curves' tops by 0.3% on average. A search on a wider grid, with about four times the points, found no lower unbroken path for any of 20 curves drawn at random. The effect of strain or of carriers hasn't been checked against measurements.", "geometry_r2SCAN": {"vector_in_the_printed_cells_ang": [1.276, -2.21, 0.0], "its_length_ang": 2.552, "gap_between_the_atomic_planes_ang": 1.563}, "straight_path": {"highest_energy_mJ_per_m2": {"r2SCAN": 7461, "HSE06": 7730, "PBEsol": 7064, "LDA": 7315}, "agreement": "The methods agree on the sign. They span 666, or 9% of their mean size.", "its_share_of_the_vector": 0.5, "steepest_slope_r2SCAN_GPa": 95.29, "curve_r2SCAN": {"share_of_the_vector": [0.1, 0.2, 0.3, 0.4, 0.5], "energy_mJ_per_m2": [601, 2313, 4678, 6697, 7461], "restoring_stress_GPa": [46.63, 84.84, 93.35, 58.43, 0.0], "expansion_along_the_normal_ang": [0.01, 0.04, 0.13, 0.24, 0.3], "shortest_distance_across_the_plane_ang": ["B–N 1.59", "B–N 1.67", "B–N 1.83", "B–N 2.06", "B–N 2.25"]}, "at_the_highest_point_r2SCAN": {"on_the_coarser_mesh_mJ_per_m2": 7460, "nearest_inequivalent_atoms": [{"element": "B", "height_ang": -3.02, "neighbours_ang": "3 N at 1.558, 1 N at 1.596", "bader_charge_e": 2.25}, {"element": "N", "height_ang": -1.42, "neighbours_ang": "3 B at 1.555, 1 B at 1.596", "bader_charge_e": -2.32}, {"element": "B", "height_ang": -0.92, "neighbours_ang": "3 N at 1.555", "bader_charge_e": 2.15}, {"element": "N", "height_ang": 0.92, "neighbours_ang": "3 B at 1.552", "bader_charge_e": -2.09}, {"element": "B", "height_ang": 1.41, "neighbours_ang": "3 N at 1.552, 1 N at 1.595", "bader_charge_e": 2.26}, {"element": "N", "height_ang": 3.01, "neighbours_ang": "3 B at 1.559, 1 B at 1.595", "bader_charge_e": -2.24}], "cell_ang": [[2.552, 0.0, 0.0], [1.276, 2.21, 0.0], [0.638, 0.368, 23.229]], "atoms_ang": ["N 3.829 2.210 0.623", "B 1.276 0.737 1.133", "N 1.276 0.737 2.711", "B 2.552 1.474 3.220", "N 2.552 1.474 4.800", "B 3.829 2.210 5.308", "N 3.829 2.210 6.889", "B 1.276 0.737 7.394", "N 1.276 0.737 8.991", "B 2.552 1.474 9.486", "N 0.638 0.368 11.335", "B 1.914 1.105 11.822", "N 1.914 1.105 13.417", "B 3.191 1.842 13.927", "N 3.191 1.842 15.503", "B 0.638 0.368 16.015", "N 0.638 0.368 17.590", "B 1.914 1.105 18.102", "N 1.914 1.105 19.677", "B 3.191 1.842 20.188", "N 3.191 1.842 21.764", "B 0.638 0.368 22.275"]}}, "free_path": {"highest_energy_mJ_per_m2": {"r2SCAN": 6972, "HSE06": 7210, "PBEsol": 6562, "LDA": 6789}, "agreement": "The methods agree on the sign. They span 648, or 9% of their mean size.", "its_share_of_the_vector": 0.5, "curve_r2SCAN": {"share_of_the_vector": [0.1, 0.2, 0.3, 0.4, 0.5, 0.6, 0.7, 0.8, 0.9], "energy_mJ_per_m2": [598, 2276, 4537, 6365, 6972, 6365, 4537, 2276, 598], "restoring_stress_GPa": [46.22, 82.27, 87.7, 49.38, 0.0, -49.37, -87.7, -82.27, -46.22], "expansion_along_the_normal_ang": [0.01, 0.04, 0.11, 0.21, 0.25, 0.21, 0.11, 0.04, 0.01], "move_to_the_side_ang": [-0.02, -0.07, -0.16, -0.29, -0.39, -0.29, -0.16, -0.07, -0.02], "shortest_distance_across_the_plane_ang": ["B–N 1.59", "B–N 1.67", "B–N 1.82", "B–N 2.04", "B–N 2.24", "B–N 2.04", "B–N 1.82", "B–N 1.67", "B–N 1.59"]}, "at_the_highest_point_r2SCAN": {"on_the_coarser_mesh_mJ_per_m2": 6972, "nearest_inequivalent_atoms": [{"element": "B", "height_ang": -2.98, "neighbours_ang": "3 N at 1.558, 1 N at 1.594", "bader_charge_e": 2.25}, {"element": "N", "height_ang": -1.39, "neighbours_ang": "1 B at 1.524, 2 B at 1.566, 1 B at 1.594", "bader_charge_e": -2.33}, {"element": "B", "height_ang": -0.9, "neighbours_ang": "1 N at 1.524, 2 N at 1.566", "bader_charge_e": 2.16}, {"element": "N", "height_ang": 0.9, "neighbours_ang": "1 B at 1.539, 2 B at 1.564", "bader_charge_e": -2.09}, {"element": "B", "height_ang": 1.4, "neighbours_ang": "1 N at 1.539, 2 N at 1.564, 1 N at 1.589", "bader_charge_e": 2.26}, {"element": "N", "height_ang": 2.99, "neighbours_ang": "3 B at 1.560, 1 B at 1.589", "bader_charge_e": -2.24}], "cell_ang": [[2.552, 0.0, 0.0], [1.276, 2.21, 0.0], [0.302, 0.175, 23.179]], "atoms_ang": ["N 3.930 2.269 0.651", "B 1.377 0.795 1.162", "N 1.377 0.795 2.739", "B 2.653 1.532 3.249", "N 2.653 1.532 4.827", "B 3.930 2.269 5.336", "N 3.930 2.269 6.916", "B 1.378 0.796 7.423", "N 1.359 0.785 9.017", "B 2.610 1.507 9.504", "N 0.410 0.237 11.309", "B 1.672 0.965 11.808", "N 1.680 0.970 13.396", "B 2.955 1.706 13.908", "N 2.956 1.707 15.483", "B 0.403 0.233 15.995", "N 0.404 0.233 17.569", "B 1.680 0.970 18.082", "N 1.680 0.970 19.656", "B 2.956 1.707 20.168", "N 2.956 1.707 21.743", "B 0.403 0.233 22.254"]}}, "perfect_crystal_r2SCAN": {"space_group": "F-43m (216)", "unstrained_cell_to_which_the_indices_refer": {"a_ang": 3.61, "b_ang": 3.61, "c_ang": 3.61, "alpha": 90.0, "beta": 90.0, "gamma": 90.0}, "bulk_modulus_at_fixed_shape_and_sites_GPa": 391, "unstrained_gap_eV": 5.0, "atoms": [{"element": "N", "neighbours_ang": "4 B at 1.563", "bader_charge_e": -2.26}, {"element": "B", "neighbours_ang": "4 N at 1.563", "bader_charge_e": 2.26}]}, "run_times": ["r²SCAN relaxation of the perfect crystal, in the DFT code (2 atoms): 6 s on 8 vCPUs (AMD EPYC).", "a search of paths of slip on the learned potential PET-MAD (12 atoms): 26 s on 16 vCPUs (AMD EPYC).", "r²SCAN single points of the perfect crystal, in the DFT code (22 atoms): 118 s on 8 vCPUs (Intel Xeon).", "r²SCAN relaxations and single points along a slip, in the DFT code, 3 runs (22 atoms): 121 to 2,666 s each on 16 vCPUs (AMD EPYC, AMD EPYC 9755, Intel Xeon).", "HSE06 single points on r²SCAN's structures, in the DFT code (22 atoms): 338 s on 16 vCPUs (Intel Xeon).", "PBEsol search for the perfect crystal's volume, in the DFT code (2 atoms): 4 s on 8 vCPUs (AMD EPYC).", "PBEsol single points on r²SCAN's structures, in the DFT code (22 atoms): 168 s on 16 vCPUs (Intel Xeon).", "LDA search for the perfect crystal's volume, in the DFT code (2 atoms): 3 s on 8 vCPUs (AMD EPYC).", "LDA single points on r²SCAN's structures, in the DFT code (22 atoms): 120 s on 16 vCPUs (AMD EPYC)."]}